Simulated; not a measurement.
{"reaction": "Ir(acac)(CO)2 + SiH2Cl2 → Ir(SiHCl2)(CO)2 + Hacac", "what": "Silylation in the gas: the SiHCl2 of SiH2Cl2 takes the place of acac on Ir, and that leaves with its H.", "abbreviations": {"Hacac": "acetylacetone (enol), C5H8O2", "acac": "acetylacetonate, C5H7O2"}, "about": "One reaction of two uncharged molecules in the gas. The first is a precursor for atomic layer or chemical vapour deposition, a fragment of one or the product of its earlier exchanges, and the other a co-reactant, etchant, by-product or radical that it may meet. Such reactions run where doses overlap, and are only analogues of those on a surface. The reaction was listed by rule, so the same pair may react faster in another way, and its molecules may never have been made. Each is taken as a monomer, though some, such as BH3 and many of Al's, dimerise. Formulas show which atoms are joined, and no multiple bonds.", "method": {"program": "PySCF 2.15.1, in Gaussian basis sets with density fitting. Elements beyond Kr have scalar-relativistic core potentials, and lighter ones no relativity.", "search": "The learned potential OrbMol-v2 searched each molecule's shapes, conformers and spins. It sought the path from random guesses with the bonds half made, and by drawing the free molecules together, and followed each saddle down on both sides. Isomers of one complex are taken to interconvert freely.", "structures": "The lowest few forms of each molecule and the lowest path's saddles were relaxed in ωB97X-D3(BJ), in def2-TZVP with def2-SVP on C and H. So were that path's intermediates, and the reactants' complex and the deepest one where the potential binds them by over 34 kJ/mol, in one whole spin. That functional also gave the harmonic vibrations (by finite differences), the dipoles, the Mayer bond orders and the Hirshfeld charges, whose free atoms are spherical, spin-restricted Hartree–Fock ones.", "energies": "Single points on those structures in def2-TZVPD, with no counterpoise correction. ωB97M-V is the main method, and each molecule has the spin that is lowest in it. Open shells are unrestricted, and so is a singlet saddle, pair's complex or molecule with a partly filled d shell, where ωB97X-D3(BJ) finds that lower. Those states were tested for stability only in that functional, from which the others start. The d⁰ molecules of Cr, Ru and Os were tested too, unless a doubt says otherwise, but are taken as open shells only where all four functionals prefer that by 8 kJ/mol or more, since exact exchange favours it. Other singlet molecules are restricted and untested. r²SCAN has no exact exchange, and usually puts barriers too low. Spin–orbit coupling is left out, but for the levels of free O, OH and halogen atoms, which are from separate first-order PBE0 runs in our DFT code.", "thermal_terms": "Ideal gases at 1 bar, of rigid rotors with unscaled harmonic vibrations, each in one conformer. The entropy of modes under about 100 cm⁻¹ is damped by Grimme's formula. All the methods share these terms.", "rates": "Transition-state theory from the free reactants over each saddle, with Eckart's tunnelling. That is in series with their meeting, as hard spheres 5 Å across, and with the products' parting, by detailed balance with such a meeting (or for a single product, with its falling apart at kT/h). They're forward rates, in the limit of high pressure, with any complex in a steady state. An error of 10 kJ/mol changes one eightfold at 300 °C. The shared entropies' error can be tenfold too, and isn't in the spread."}, "known_errors": ["Against measurements on small molecules, ωB97M-V missed three of our five marks. Its reaction enthalpies are off by 7 kJ/mol on average (8%) in 27 cases with no transition metal, which passed, and by 20 (24%) in 14 with one, which missed. Its 16 rates of abstraction are off threefold on average, which passed. Its 12 other rates are off twentyfold, and their changes between like cases by 106%, which missed. The worst are its only two of transition metals: Ti(NMe2)4 with NH3 is ten million times too slow, for no known reason, and Fe(CO)4 with H2, which changes spin, 20,000 times too fast. Its 20 activation energies are off by 7 kJ/mol (42%), which missed. In that order CCSD(T), which lacks that Ti case, is off by 6%, 16%, elevenfold, eightfold and 21%. Four more cases have no calculated rate. Nearly all the rates are of silanes and germanes, and none is of Mo, W, Ru, Rh or Ir, nor of an exchange between centres, a silylation, an addition to an oxo or a transfer of O.", "In 47 random cases with a rate, most of them small, a separate search from other random starts gave one over ten times higher in 1 (2%), by 300,000 times, and over ten times lower in 2.", "DFT refines only the potential's lowest saddle for a stage, unless that fails. "], "molecules": {"Ir(acac)(CO)2": {"spin": "singlet", "reacting_bonds": ["Ir–O 2.04 Å, order 0.47; summed over that group's 2 donor atoms, 0.94"], "charges_e": ["Ir +0.09"], "dipole_D": 4.24, "symmetry_number": 2}, "SiH2Cl2": {"spin": "singlet", "reacting_bonds": ["H–Si 1.47 Å, order 0.94"], "dipole_D": 1.23, "symmetry_number": 2}, "Ir(SiHCl2)(CO)2": {"spin": "singlet", "reacting_bonds": ["Ir–Si 2.31 Å, order 0.89"], "charges_e": ["Ir -0.10"], "dipole_D": 0.99, "symmetry_number": 1}, "Hacac": {"spin": "singlet", "reacting_bonds": ["H–O 1.01 Å, order 0.86"], "dipole_D": 3.23, "symmetry_number": 1}}, "reaction_enthalpy_at_298_K_kJ_mol": {"ωB97M-V": 103.2, "PW6B95-D3(BJ)": 100.6, "PBE0-D3(BJ)": 97.0, "r²SCAN-D4": 114.7, "range": "17.7 kJ/mol, 17% of their mean size", "signs": "agree"}, "of_which_zero_point_kJ_mol": 2.3, "reaction_entropy_at_298_K_J_mol_K": 36.0, "ωB97M-V_reaction_free_energy_at_1_bar_kJ_mol": {"100 °C": 89.9, "200 °C": 86.4, "300 °C": 83.0, "400 °C": 79.6}, "paths": [{"whole_spin": "singlet", "tries": 128, "path": "The lowest found. A lower one may exist.", "stages": [{"saddle_between": "the reactants' complex and an intermediate that of the reacting bonds has only the old Ir–O and the new Ir–Si, by descents on the potential, whose saddle is like this one", "imaginary_mode_cm-1": "148i", "enthalpy_over_the_free_reactants_at_298_K_kJ_mol": {"ωB97M-V": 46.5, "PW6B95-D3(BJ)": 50.3, "PBE0-D3(BJ)": 40.7, "r²SCAN-D4": 40.8, "range": "9.6 kJ/mol, 22% of their mean size", "signs": "agree"}, "of_which_zero_point_kJ_mol": 0.4, "entropy_at_298_K_J_mol_K": -171.3, "parting": ["Ir–O 2.05 Å, order 0.45; summed over that group's 2 donor atoms, 0.81", "H–Si 1.56 Å, order 0.74"], "forming": ["Ir–Si 2.53 Å, order 0.48", "H–O 2.46 Å, order 0.00"], "other_bonds_between_the_two": ["Ir–H 1.93 Å, order 0.20"], "charge_on_the_first_reactants_atoms_e": 0.13, "structure_Å": "Ir 0.00 0.00 0.00; C -0.57 -4.11 1.19; H -1.60 -4.16 0.81; H 0.08 -4.59 0.44; H -0.50 -4.65 2.14; C -0.18 -2.66 1.32; O -0.14 -2.04 0.20; C 0.09 -2.13 2.59; H 0.01 -2.82 3.43; C 0.57 -0.83 2.87; C 1.03 -0.51 4.27; H 2.09 -0.22 4.23; H 0.47 0.36 4.64; H 0.91 -1.35 4.96; O 0.67 0.12 2.04; C 0.44 -0.22 -1.79; O 0.68 -0.38 -2.89; C 0.13 1.85 -0.18; O 0.20 2.99 -0.27; Cl -3.31 1.62 -0.50; Si -2.51 -0.23 -0.15; H -1.59 -0.05 1.10; H -2.49 -0.96 -1.43; Cl -3.89 -1.36 0.91"}, {"saddle_between": "an intermediate that of the reacting bonds has only the old Ir–O and the new Ir–Si and the products' complex, by descents on the potential, whose saddle is like this one", "imaginary_mode_cm-1": "201i", "enthalpy_over_the_free_reactants_at_298_K_kJ_mol": {"ωB97M-V": 85.2, "PW6B95-D3(BJ)": 94.9, "PBE0-D3(BJ)": 82.9, "r²SCAN-D4": 85.7, "range": "12.0 kJ/mol, 14% of their mean size", "signs": "agree"}, "of_which_zero_point_kJ_mol": -5.3, "entropy_at_298_K_J_mol_K": -154.3, "parting": ["Ir–O 2.02 Å, order 0.45; summed over that group's 2 donor atoms, 0.52", "H–Si 2.75 Å, order 0.05"], "forming": ["Ir–Si 2.36 Å, order 0.88", "H–O 1.76 Å, order 0.06"], "other_bonds_between_the_two": ["Ir–H 1.54 Å, order 0.87"], "charge_on_the_first_reactants_atoms_e": 0.08, "structure_Å": "Ir 0.00 0.00 0.00; C -4.19 -0.67 0.87; H -4.26 0.24 1.49; H -4.89 -1.43 1.24; H -4.48 -0.38 -0.16; C -2.77 -1.16 0.85; O -1.94 -0.21 0.50; C -2.50 -2.48 1.16; H -3.40 -3.06 1.38; C -1.27 -3.24 1.17; C -1.45 -4.73 1.41; H -1.90 -5.18 0.51; H -0.47 -5.19 1.59; H -2.13 -4.93 2.25; O -0.12 -2.81 1.02; C 1.69 0.41 -0.66; O 2.73 0.65 -1.07; C 0.51 -0.02 1.99; O 0.82 -0.16 3.07; Cl 0.62 -0.23 -3.70; Si -0.79 -0.32 -2.20; H -1.84 0.66 -2.58; H 0.40 -1.49 -0.02; Cl -1.68 -2.17 -2.36"}], "lowest_complexes_found": [{"what": "an intermediate that of the reacting bonds has only the old Ir–O and the new Ir–Si", "enthalpy_over_the_free_reactants_at_298_K_kJ_mol": {"ωB97M-V": -62.1, "PW6B95-D3(BJ)": -40.9, "PBE0-D3(BJ)": -52.4, "r²SCAN-D4": -50.4, "range": "21.2 kJ/mol, 41% of their mean size", "signs": "agree"}, "entropy_at_298_K_J_mol_K": -160.4, "parting": ["Ir–O 2.06 Å, order 0.45; summed over that group's 2 donor atoms, 0.76", "H–Si 2.62 Å, order 0.08"], "forming": ["Ir–Si 2.32 Å, order 0.94", "H–O 2.56 Å, order 0.00"], "other_bonds_between_the_two": ["Ir–H 1.61 Å, order 0.82"], "charge_on_the_first_reactants_atoms_e": 0.2}]}], "rates": {"°C": [100, 200, 300, 400], "log10_rate_constant_cm3_per_molecule_and_s": {"ωB97M-V": [-26.5, -24.0, -22.2, -21.0], "PW6B95-D3(BJ)": [-27.9, -25.0, -23.1, -21.8], "PBE0-D3(BJ)": [-26.2, -23.7, -22.0, -20.8], "r²SCAN-D4": [-26.6, -24.0, -22.3, -21.0], "range": [1.7, 1.3, 1.1, 1.0]}, "ωB97M-V_log10_chance_per_collision": [-16.9, -14.4, -12.7, -11.5], "ωB97M-V_limited_at_300_°C_by": "a saddle", "ωB97M-V_tunnelling_factor_at_the_highest_saddle": [1.0, 1.0, 1.0, 1.0]}, "notes_on_the_results": {"doubts": ["In the product an atom bridges the metal and a Si (Si–Cl 2.20 Å, order 0.83), which its formula doesn't show."]}, "run_times": ["search over shapes, conformers and spins, with the learned potential OrbMol-v2, 4 runs (5 to 19 atoms): 13 to 107 s each on 4 vCPUs (AMD EPYC, Intel Xeon).", "ωB97X-D3(BJ) relaxations and vibrations, and single points in four functionals, in PySCF (19 atoms): 1,615 s on 16 vCPUs (AMD EPYC).", "ωB97X-D3(BJ) relaxations and vibrations, and single points in four functionals, in PySCF (5 atoms): 66 s on 4 vCPUs (AMD EPYC).", "ωB97X-D3(BJ) relaxations and vibrations, and single points in four functionals, in PySCF, 2 runs (9 to 15 atoms): 399 to 1,440 s each on 8 vCPUs (AMD EPYC).", "search for a reaction's path, with the learned potential OrbMol-v2, 2 runs (24 atoms): 899 to 1,156 s each on 16 vCPUs (AMD EPYC).", "ωB97X-D3(BJ) saddle search and vibrations, and single points in four functionals, in PySCF, 2 runs (24 atoms): 3,732 to 8,011 s each on 16 vCPUs (AMD EPYC).", "ωB97X-D3(BJ) relaxation of a complex, its vibrations, and single points in four functionals, in PySCF (24 atoms): 4,649 s on 16 vCPUs (AMD EPYC)."]}